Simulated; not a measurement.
{"formula": "Nb5AlSb2", "space_group": "I4/mcm", "property": "Bader charges", "method": {"name": "r²SCAN, with Bader's analysis of the density", "program": "our DFT code", "known_error": "In our tests on over 100 crystals, our DFT code's and VASP's mean charges of an element differed by 0.01 e in the median, and by about 0.3 e at most, in perchlorates, where our DFT code's match a calculation with all the electrons."}, "notes": ["A Bader charge is not an oxidation state: in a salt it's usually smaller, and in an alloy it also counts how the atoms share the space.", "Our own script averages the atoms' charges, and gives any maximum of the density on a bond between two like atoms of a non-metal or metalloid to those atoms.", "Electrons between the atoms, as in an electride, count as an atom's unless the density has a maximum there.", "The values leave out spin–orbit coupling."], "structure": {"cell": {"a": 10.597, "c": 5.237}, "sites": [["Nb", "4b", 0, 0.5, 0.25], ["Nb", "16k", 0.0726, 0.2203, 0], ["Al", "4a", 0, 0, 0.25], ["Sb", "8h", 0.1683, 0.6683, 0]], "relaxed_in": "r²SCAN", "starting_structure": "a guess, made by putting other elements into another crystal's structure, and relaxing or resizing it with learned potentials"}, "values": {"mean_charges_e": {"Nb": 0.52, "Al": -0.28, "Sb": -1.16}, "mean_basin_volumes_Å3": {"Nb": 17.0, "Al": 14.9, "Sb": 23.5}}, "ground_state": {"method": "r²SCAN", "program": "our DFT code", "energy_above_hull_meV_per_atom": 15, "magnetic_order": "none"}, "run_times": {"this_property": ["Our DFT code, r²SCAN single point with Bader charges (16 atoms, 320 k-points): 50 s on 4 vCPUs (AMD EPYC)."]}}